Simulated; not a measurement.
{"formula": "BeCN2", "space_group": "I-42d", "property": "lattice thermal conductivity", "of": {"temperature_K": 300}, "method": {"name": "the phonons' Boltzmann equation with three-phonon, four-phonon and isotope scattering, and wave-like tunnelling between branches, on forces from r²SCAN", "program": "The DFT code, phono3py 4.13 and FourPhonon 1.3, with our own scripts for the force constants", "known_error": "In our test of r²SCAN near 300 K on 44 crystals that are bonded in three dimensions, it lay typically 13% above single crystals' measured values and 50% above polycrystals', and one in ten was off by a factor of 2."}, "notes": ["The crystal is taken as perfectly ordered, and any mixing of its elements on one kind of site, as in a solid solution, would usually lower the conductivity, and greatly if their masses differ widely.", "The conductivity is a mean over directions, for the perfect lattice as it is at 0 K, whether or not that survives to this temperature.", "The force constants were fitted to the forces in 86 randomly displaced supercells, with Born charges found by perturbation theory with r²SCAN.", "The strongest bonds set the cubic forces' share, which says little of a loosely held atom.", "The carriers' medians are weighted by the heat that each mode carries, and that of the free path needn't be the product of the other two. These medians follow whichever modes still carry the heat, so more scattering can raise them.", "Branches are counted from the lowest at each wavevector.", "The phonons' mesh has 450 wavevectors, and a listed mode's share of the heat is that of all its equivalent wavevectors together. The modes nearest Γ also stand for the longer waves that the mesh misses, so their shares, and those of the lowest frequencies, depend on the mesh.", "Tunnelling between branches is in the conductivity, and is left out of the shares of the heat and of the medians.", "The grains' walls are taken to scatter every phonon. The values by axis within one grain have the bulk crystal's tunnelling.", "Wavevectors q are in the reciprocal axes of the conventional cell.", "The remaining notes are on the crystal's structure and ground state.", "The gap in r²SCAN is typically 20 to 30% too narrow, by our tests."], "caution": "The crystal's structure or ground state is in some doubt; see the notes after the results.", "structure": {"cell": {"a": 7.723, "c": 5.052}, "sites": [["Be", "8d", 0.0525, 0.25, 0.125], ["C", "8d", 0.5625, 0.25, 0.125], ["N", "16e", 0.0708, 0.6977, 0.3977]], "relaxed_in": "r²SCAN", "starting_structure": "a guess, made by putting other elements into another crystal's structure, and relaxing or resizing it with learned potentials"}, "values": {"conductivity_W_per_m_K": 25, "conductivity_by_axis_W_per_m_K": {"a": 20, "b": 20, "c": 34}, "isotopically_pure_conductivity_W_per_m_K": 25, "conductivity_in_100_nm_grains_W_per_m_K": 15, "conductivity_by_axis_within_one_100_nm_grain_W_per_m_K": {"a": 12, "b": 12, "c": 23}, "frequency_below_which_heat_is_carried_in_100_nm_grains_cm-1": {"50%": 163, "90%": 328}, "percent_of_heat_by_the_lowest_three_branches_in_100_nm_grains": 56, "lattice_thermal_diffusivity_mm2_per_s": 10, "isochoric_heat_capacity_MJ_per_m3_K": 2.4, "heat_carriers": {"median_free_path_nm": 44, "median_speed_km_per_s": 4.5, "median_lifetime_ps": 9.4, "percent_of_heat_capacity_that_carries_half_the_heat": 2.4}, "frequency_below_which_heat_is_carried_cm-1": {"50%": 126, "90%": 294}, "percent_of_heat_by_frequency_cm-1": {"0 to 50": 6, "50 to 100": 28, "100 to 150": 26, "150 to 200": 14, "200 to 250": 10, "250 to 300": 7, "300 to 350": 4, "350 to 400": 3, "over 400": 3}, "percent_of_heat_by_branch": {"1": 22, "2": 25, "3": 22, "4": 6, "5": 4, "6": 3, "7 to 48": 19}, "modes_that_carry_the_most_heat": [{"branch": 3, "at": "q = (1/5, 0, 0)", "equivalent_wavevectors": 4, "frequency_cm-1": 69, "speed_km_per_s": 7.8, "lifetime_ps": 44, "percent_of_heat": 5.4}, {"branch": 3, "at": "q = (1/5, 0, 1/9)", "equivalent_wavevectors": 8, "frequency_cm-1": 117, "speed_km_per_s": 11, "lifetime_ps": 11, "percent_of_heat": 4.0}, {"branch": 2, "at": "q = (1/5, 0, 1/9)", "equivalent_wavevectors": 8, "frequency_cm-1": 59, "speed_km_per_s": 5.2, "lifetime_ps": 42, "percent_of_heat": 3.6}, {"branch": 2, "at": "q = (1/5, 0, 0)", "equivalent_wavevectors": 4, "frequency_cm-1": 43, "speed_km_per_s": 5.1, "lifetime_ps": 46, "percent_of_heat": 2.3}, {"branch": 3, "at": "q = (0, 0, 1/9)", "equivalent_wavevectors": 2, "frequency_cm-1": 101, "speed_km_per_s": 13, "lifetime_ps": 18, "percent_of_heat": 2.2}, {"branch": 1, "at": "q = (1/5, 0, 0)", "equivalent_wavevectors": 4, "frequency_cm-1": 39, "speed_km_per_s": 4.3, "lifetime_ps": 53, "percent_of_heat": 2.0}, {"branch": 1, "at": "q = (1/5, 1/5, 1/9)", "equivalent_wavevectors": 8, "frequency_cm-1": 65, "speed_km_per_s": 4.5, "lifetime_ps": 34, "percent_of_heat": 2.0}, {"branch": 1, "at": "q = (1/5, 1/5, 0)", "equivalent_wavevectors": 4, "frequency_cm-1": 56, "speed_km_per_s": 4.5, "lifetime_ps": 60, "percent_of_heat": 2.0}], "heat_capacity_weighted_anharmonic_linewidth_percent_of_frequency": 0.69, "cubic_forces_at_classical_thermal_displacements_percent_of_harmonic": 14, "four_phonon_percent_of_heat_carrying_phonons_scattering": 9, "tunnelling_percent_of_conductivity": 3}, "ground_state": {"method": "r²SCAN", "program": "dft", "energy_above_hull_meV_per_atom": 61, "magnetic_order": "none"}, "notes_on_the_results": {"notes": ["The conductivity would be 11% higher without four-phonon scattering, and 1% lower in the relaxation-time approximation.", "Our own correction for the longest sound waves, which phono3py's mesh samples poorly, gives 12% of the conductivity.", "Tunnelling isn't calculated again for the mean values without four-phonon scattering, with one isotope of each element and in grains, but is held at 0.62 W/(m K).", "By the fitted force constants, the lowest optical mode at Γ is 145 cm⁻¹, moving the atoms mostly perpendicular to c, with 61% of its kinetic energy on N, 28% on C and 11% on Be; and the lowest mode of the waves that double the cell, at q = (1/2, 1/2, 0), is 120 cm⁻¹, with 60% of its kinetic energy on N, 25% on C and 15% on Be.", "A separate calculation of its harmonic spectrum, by frozen waves, found no imaginary mode at its own wavevectors.", "The remaining notes are on the crystal's structure and ground state.", "The crystal lies 61 meV per atom above another structure of this formula, one from our own calculations in space group Cmc2_1."]}, "run_times": {"this_property": ["Drawing of randomly displaced supercells: 3 s on 4 vCPUs (AMD EPYC).", "r²SCAN single point, 60 runs: from 6 s (48 atoms, 4 k-points) to 16 s (80 atoms, 4 k-points) on 4 vCPUs (AMD EPYC), summing to 10 min.", "r²SCAN single point, 30 runs: from 6 s (64 atoms, 2×2×2 k-mesh) to 11 s (80 atoms, 6 k-points) on 16 vCPUs (AMD EPYC), summing to 3.9 min.", "r²SCAN DFPT permittivity and Born charges with their ground state (16 atoms, 81 k-points, further k-points of its own for the field's response): 10 s on 16 vCPUs (AMD EPYC).", "phono3py and FourPhonon, phonon Boltzmann transport with three-phonon scattering and randomly sampled four-phonon processes, after a fit of force constants to given forces (16 atoms, 450 three-phonon q-points): 4.6 min on 16 vCPUs (AMD EPYC).", "Together these used 3.0 vCPU-hours."]}}